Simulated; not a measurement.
{"material": "Cmcm ZrGe₂(021) on P-3m1 GeSb₄Te₇(0001)", "family": "metals on semiconductors and insulators", "design": {"substrate": "GeSb4Te7", "film": "ZrGe2", "fit": 1}, "method": "Our DFT code. r²SCAN+rVV10 with PAW at 480 eV and a dipole correction, on two stoichiometric slabs that meet at one interface, in vacuum. A metal's slab is about 12 Å thick, and another's about 18 to 22 Å, or less in the densest crystals. The learned potential PET-MAD, with D3, thins the strained film, relaxes each slab's far face, and searches the placings of a few stored endings. It moves a magnetic metal, and some other magnets, only as a whole, and those thin as a usual metal does. For up to three pairs of endings, DFT then relaxes up to 6 Å on each side of the interface, with the rest of the film rigid, and the same atoms of each slab alone. The values are those of the pair with the highest work of separation less the cost of its two cuts, which is the potential's less what the bare slabs gain in DFT. Band edges are the unstrained bulk crystals' in HSE06, plus spin–orbit shifts from r²SCAN in VASP where an element is as heavy as Cu (in a magnet, only with Se, Br, Te or I). They are lined up by the atoms' potentials in each slab's middle, and followed to the interface along any field there. Where a metal's carriers enter r²SCAN's own bands, they are read just behind the relaxed atoms. The crystals were relaxed once beforehand in VASP's r²SCAN+rVV10, and PET-MAD ranked their faces.", "check_against_measurements": {"summary": "The barriers were compared with published measurements on 249 pairs, whatever face was measured and with a pair's two barriers related by its measured gap, and were 0.45 eV off for electrons and 0.53 for holes (root mean square), with the largest misses on wide gaps. Their differences between two substrates under one metal beat predicting none, though for electrons only narrowly without the gaps of over 5 eV, but those between two metals on one substrate didn't: they were 0.44 eV off against 0.38, though 70% of those measured at 0.2 eV or more had the right sign. The works were compared with those of 62 pairs, mostly from liquid drops on ceramics or glass and then raised by 28% (the median by which the solid metals' calculated surface energies exceed their liquids' measured surface tensions), and were 0.76 J/m² too high on average, most of all on nitrides, SiC and diamond, and their differences were worse than predicting none (1.04 against 0.54 J/m²). The dipole is unchecked. Where two metals' barriers were calculated to differ by 0.65 eV or more, the measured difference was typically a third of that, so a ranking of metals is the calculation's, and may not hold in real contacts. The 25 electron barriers that were calculated at 0.6 eV or less, with 1.5 eV or more for holes, were 0.5 eV too low on average. About a fifth of the library was added after this comparison: most of its magnets, ordered alloys and semimetals, every crystal of over 24 atoms, and those with Pr, Nd or a noble gas. Eleven electron barriers with those metals, seven of them Cr's, were then 0.77 eV off, or 0.43 without Cr on BN, which was 2.2 eV too low. Three more were stopped unfinished.", "properties": {"electron barrier": {"bar": "missed, with an error in a change of substrate of 0.63 eV, against a bar of 0.40 and 1.31 for predicting no change", "least_change_taken_as_resolved": "0.65 eV"}, "hole barrier": {"bar": "missed, with an error in a change of substrate of 0.80 eV, against a bar of 0.40 and 1.71 for predicting no change", "least_change_taken_as_resolved": "0.8 eV"}}, "failed": {"a barrier's change between two metals on one substrate": "an error of 0.44 eV, against a bar of 0.40 and 0.38 for predicting no change", "work of separation": "an error in a change of 1.04 J/m², against a bar of 0.45 and 0.54 for predicting no change"}}, "known_limit": "Against measurements of liquid metals on crystals with a gap, this method's works of separation did worse than predicting no change. They are those of ideal, clean faces, and can be many times the measured ones, above all on diamond, SiC and nitrides.", "no_result": "The band edges of bulk GeSb₄Te₇ couldn't be calculated, so no DFT was run on the interface. The electrons did not reach self-consistency.", "run_times": ["structure search with the learned potential PET-MAD and D3 (144 atoms): 155 s on 16 vCPUs (Intel Xeon).", "r²SCAN+rVV10 potentials and edges of a bulk crystal in our DFT code (12 atoms): 17 s on 16 vCPUs (AMD EPYC).", "HSE06 band edges of a bulk crystal in our DFT code (12 atoms): 36 s on 16 vCPUs (AMD EPYC).", "a step, with no result: 393 s on 16 vCPUs (AMD EPYC)."]}